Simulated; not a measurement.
{"series": "Thermal ALD from NiCp2 and SiH3CH3", "what_changes": "the film or its face", "about": "These values are gathered from the members' own records, and the series may have further members that aren't given here. A pair of members is compared in the methods that have both. The methods disagree on it if two put it in opposite orders, each by more than any stated margin, and it's otherwise too close to tell if one is within that margin. Signs are counted likewise. A percentage is null where the mean size is within the margin. Agreement between methods doesn't show that they're right.", "quantities": [{"quantity": "the lowest temperature at which the precursor by itself goes on depositing its metal, or a carbide, nitride, oxide or phosphide of it, in K", "methods_and_checks": ["Our own mean-field simulations of thermal ALD on one face of the film, every 25 °C from 50 to 650 °C, with rate constants from plane-wave DFT: rev-vdW-DF2's structures and vibrations, and each functional's single points. Doses are 10 Pa of the precursor for 2 s and 100 Pa of each co-reactant for 10 s. optB88-vdW is close kin to rev-vdW-DF2, and RPBE has no dispersion, which can give a molecule a false barrier to landing. The model has only the film's own surface and buries free carbon only where a quantity says so, so it can miss the decomposition that ends a real window. It assumes that by-products never return, so that an uphill cycle can run, that a dose of Si or B limits itself, and that just one layer of a compound film can react in a cycle, and mixes freely. It also assumes that H and a co-reactant's own species don't crowd the precursor's, though in DFT's layers they do. Many windows rest on that, so a note gives rev-vdW-DF2's value with shared crowding where it differs. Each cycle has its own list of steps, whose choice can change a carbon-bearing precursor's growth hundreds of times, and decide whether there is any. A full layer can jam, since a step's products need their whole size in it, which can give a false lack of growth. Growth can be very sensitive to those sizes: making one residue 7% smaller cut one cycle's a hundredfold, and giving fragments that differ only in H their own sizes, in place of one, moved some onsets by over 200 K, in several functionals alike. Growth counts as the film's where it's near its composition, the precursor doesn't go on depositing with its residues, and no one foreign solid stays favoured, with over one atom a nm² of its foreign elements on the face, through all the doses (in unlimited growth, the precursor's) of the last cycle, or of most of the last ones where they swing. One usually is after some dose, so a real film may be impure. Growth doesn't count as self-limited where a longer dose of the precursor, or of a co-reactant with Al or Zn, was found to raise the deposit steeply, to several layers. All four functionals put every checked deposition from a halide, a carbonyl or RuO4 too far uphill, by about half of its enthalpy's mean size, so a lack of growth, or etching, may be false even where they agree. This model missed our pass mark against published processes (70% of each outcome right, and temperatures within 50 K, better than guessing their median and 75% in order). So did an earlier version, whose cases guided its changes. It ran at its own doses, on flat faces, and is fitted to no case, but wasn't built blind to any. Growth counted, self-limited or not, at any temperature that the paper tried, unless one foreign solid stayed favoured. The figures are rev-vdW-DF2's. Its new cases are too few for a pass. Of 6 processes that grew the metal, it grew it in 3, but all of those are just old cases with one more dose. In 6 that grew an oxide or a nitride, it grew no metal, but nothing else either. For 7 precursors, its temperatures of decomposition were a mean 219 K from the published ones (42% of the absolute temperature; +162 K with its sign), or 120 K (23%; +40 K) if their carbon can become graphite, against 85 K for guessing their median. Many of the published ones are only upper bounds, and one is disputed. On the old cases, which are no test of the changes, it grew the metal in 19 of the 24 that did (RPBE in 4, and rev-vdW-DF2 in 2 if every adsorbate crowds every other), and wrongly in 3 of the 11 that didn't. It was off by 78 K (16%; +58 K) in 18 lowest reported temperatures of growth, against 47 K for guessing, and by 267 K (50%; +255 K) in 8 of decomposition, or 126 K (24%; +37 K) with graphite, against 86 K. Temperatures outside 50 to 650 °C count as those ends, and without graphite 9 of the 15 precursors didn't decompose below 650 °C. Most of the processes that grew the metal burn the ligands of Ru, Rh or Ir, and none confirms the model's growth from a chloride, or of a silicide or an aluminide. The model also missed our pass mark on published processes for Co, Cu, Ni, Pt, W and four nitrides, with no silicide or aluminide among them. They were listed beforehand, but the model was then changed after runs on closely related cycles, and a few weren't calculated. In rev-vdW-DF2 it grew the metal in 13 of 15 that did (7 if every adsorbate crowds every other, and 4 in RPBE), though two of those were only a Cu precursor's own decomposition. The count stayed at 13 until more of nitrogen's steps were added, which made it 14, but that came after these results had been seen, so the gain is no test. It grew the metal in just 2 of 12 more that had been set aside as poorer tests. It grew a conducting nitride in 2 of 10 that did, and only from 450 °C. Of 28 that gave an oxide, another nitride or nothing, it wrongly grew the conductor in 11 (4 with that crowding), and nothing in 14. With O₂ or O₃ as the only co-reactant, all 12 processes of Co, Cu, Ni and W really gave oxides, but it gave the metal in 7. It was off by a mean 122 K (23% of the absolute temperature; +89 K with its sign) in 11 lowest reported temperatures of growth, most of all on the nitrides, against 79 K for guessing their median. In 11 temperatures of decomposition, many only bounds and none on Cu or Ni, it was off by 264 K (51%; +264 K), or 135 K (26%; +84 K) with graphite, against 66 K. Those figures count as 650 °C the 2 that didn't grow below that, and the 7 that didn't decompose (1 with graphite)."], "members": [{"member": "NiSi(010)", "note": "No temperature can be given in r²SCAN+rVV10 and RPBE. With shared crowding, 698 K. Any metal from the precursor by itself grows at this compound face's rates, though it would soon cover the face, so such growth may be false. The precursor's carbon has no sink in the model's main runs, so any that stays shuts the face, and limits the growth by assumption. A lack of deposition by the precursor alone, or a window's upper end, is therefore no sign that it's stable. In the other limit, if its carbon can also become graphite with no barrier, which may be too easy, the precursor alone first goes on depositing at 375 °C in rev-vdW-DF2. Only bare C atoms and chains become graphite, so any other fragments can jam the face, and delay that by over 100 K.", "rev-vdW-DF2": 723.0, "optB88-vdW": 723.0}, {"member": "NiSi(111)", "note": "No temperature can be given in rev-vdW-DF2, r²SCAN+rVV10, optB88-vdW and RPBE. With shared crowding, 898 K. The precursor's carbon has no sink in the model's main runs, so any that stays shuts the face, and limits the growth by assumption. A lack of deposition by the precursor alone, or a window's upper end, is therefore no sign that it's stable. In the other limit, if its carbon can also become graphite with no barrier, which may be too easy, the precursor alone first goes on depositing at 525 °C in rev-vdW-DF2. Only bare C atoms and chains become graphite, so any other fragments can jam the face, and delay that by over 100 K."}, {"member": "NiSi₂(111)", "note": "No temperature can be given in r²SCAN+rVV10 and RPBE. Any metal from the precursor by itself grows at this compound face's rates, though it would soon cover the face, so such growth may be false. The precursor's carbon has no sink in the model's main runs, so any that stays shuts the face, and limits the growth by assumption. A lack of deposition by the precursor alone, or a window's upper end, is therefore no sign that it's stable. In the other limit, if its carbon can also become graphite with no barrier, which may be too easy, the precursor alone first goes on depositing at 625 °C in rev-vdW-DF2. Only bare C atoms and chains become graphite, so any other fragments can jam the face, and delay that by over 100 K. Near or below the simulated amounts of CH3*, DFT's layers rebuild the face or react, so their saturation is unsure, and a real face may go on reacting.", "rev-vdW-DF2": 923.0, "optB88-vdW": 898.0}, {"member": "δ-Ni₂Si(100)", "note": "No temperature can be given in rev-vdW-DF2, r²SCAN+rVV10, optB88-vdW and RPBE. With shared crowding, 798 K. The precursor's carbon has no sink in the model's main runs, so any that stays shuts the face, and limits the growth by assumption. A lack of deposition by the precursor alone, or a window's upper end, is therefore no sign that it's stable. In the other limit, if its carbon can also become graphite with no barrier, which may be too easy, the precursor alone first goes on depositing at 450 °C in rev-vdW-DF2. Only bare C atoms and chains become graphite, so any other fragments can jam the face, and delay that by over 100 K."}], "agreement": {"margin": 25.0, "optB88-vdW against rev-vdW-DF2": {"on_each_member's_sign": {"agree": 2, "disagree": 0}, "on_each_pair's_order": {"agree": 1, "disagree": 0}, "mean_difference": -12.5, "mean_absolute_difference_as_percent_of_the_mean_size": 1.5, "mean_absolute_difference_in_changes_between_members_as_percent_of_their_mean_size": 12.5}}}, {"quantity": "the lowest temperature at which one dose of the precursor by itself leaves a C atom a nm² in broken ligands, in K", "methods_and_checks": ["Our own mean-field simulations of thermal ALD on one face of the film, every 25 °C from 50 to 650 °C, with rate constants from plane-wave DFT: rev-vdW-DF2's structures and vibrations, and each functional's single points. Doses are 10 Pa of the precursor for 2 s and 100 Pa of each co-reactant for 10 s. optB88-vdW is close kin to rev-vdW-DF2, and RPBE has no dispersion, which can give a molecule a false barrier to landing. The model has only the film's own surface and buries free carbon only where a quantity says so, so it can miss the decomposition that ends a real window. It assumes that by-products never return, so that an uphill cycle can run, that a dose of Si or B limits itself, and that just one layer of a compound film can react in a cycle, and mixes freely. It also assumes that H and a co-reactant's own species don't crowd the precursor's, though in DFT's layers they do. Many windows rest on that, so a note gives rev-vdW-DF2's value with shared crowding where it differs. Each cycle has its own list of steps, whose choice can change a carbon-bearing precursor's growth hundreds of times, and decide whether there is any. A full layer can jam, since a step's products need their whole size in it, which can give a false lack of growth. Growth can be very sensitive to those sizes: making one residue 7% smaller cut one cycle's a hundredfold, and giving fragments that differ only in H their own sizes, in place of one, moved some onsets by over 200 K, in several functionals alike. Growth counts as the film's where it's near its composition, the precursor doesn't go on depositing with its residues, and no one foreign solid stays favoured, with over one atom a nm² of its foreign elements on the face, through all the doses (in unlimited growth, the precursor's) of the last cycle, or of most of the last ones where they swing. One usually is after some dose, so a real film may be impure. Growth doesn't count as self-limited where a longer dose of the precursor, or of a co-reactant with Al or Zn, was found to raise the deposit steeply, to several layers. All four functionals put every checked deposition from a halide, a carbonyl or RuO4 too far uphill, by about half of its enthalpy's mean size, so a lack of growth, or etching, may be false even where they agree. This model missed our pass mark against published processes (70% of each outcome right, and temperatures within 50 K, better than guessing their median and 75% in order). So did an earlier version, whose cases guided its changes. It ran at its own doses, on flat faces, and is fitted to no case, but wasn't built blind to any. Growth counted, self-limited or not, at any temperature that the paper tried, unless one foreign solid stayed favoured. The figures are rev-vdW-DF2's. Its new cases are too few for a pass. Of 6 processes that grew the metal, it grew it in 3, but all of those are just old cases with one more dose. In 6 that grew an oxide or a nitride, it grew no metal, but nothing else either. For 7 precursors, its temperatures of decomposition were a mean 219 K from the published ones (42% of the absolute temperature; +162 K with its sign), or 120 K (23%; +40 K) if their carbon can become graphite, against 85 K for guessing their median. Many of the published ones are only upper bounds, and one is disputed. On the old cases, which are no test of the changes, it grew the metal in 19 of the 24 that did (RPBE in 4, and rev-vdW-DF2 in 2 if every adsorbate crowds every other), and wrongly in 3 of the 11 that didn't. It was off by 78 K (16%; +58 K) in 18 lowest reported temperatures of growth, against 47 K for guessing, and by 267 K (50%; +255 K) in 8 of decomposition, or 126 K (24%; +37 K) with graphite, against 86 K. Temperatures outside 50 to 650 °C count as those ends, and without graphite 9 of the 15 precursors didn't decompose below 650 °C. Most of the processes that grew the metal burn the ligands of Ru, Rh or Ir, and none confirms the model's growth from a chloride, or of a silicide or an aluminide. The model also missed our pass mark on published processes for Co, Cu, Ni, Pt, W and four nitrides, with no silicide or aluminide among them. They were listed beforehand, but the model was then changed after runs on closely related cycles, and a few weren't calculated. In rev-vdW-DF2 it grew the metal in 13 of 15 that did (7 if every adsorbate crowds every other, and 4 in RPBE), though two of those were only a Cu precursor's own decomposition. The count stayed at 13 until more of nitrogen's steps were added, which made it 14, but that came after these results had been seen, so the gain is no test. It grew the metal in just 2 of 12 more that had been set aside as poorer tests. It grew a conducting nitride in 2 of 10 that did, and only from 450 °C. Of 28 that gave an oxide, another nitride or nothing, it wrongly grew the conductor in 11 (4 with that crowding), and nothing in 14. With O₂ or O₃ as the only co-reactant, all 12 processes of Co, Cu, Ni and W really gave oxides, but it gave the metal in 7. It was off by a mean 122 K (23% of the absolute temperature; +89 K with its sign) in 11 lowest reported temperatures of growth, most of all on the nitrides, against 79 K for guessing their median. In 11 temperatures of decomposition, many only bounds and none on Cu or Ni, it was off by 264 K (51%; +264 K), or 135 K (26%; +84 K) with graphite, against 66 K. Those figures count as 650 °C the 2 that didn't grow below that, and the 7 that didn't decompose (1 with graphite)."], "members": [{"member": "NiSi(010)", "note": "None up to 923 K in RPBE. Perhaps lower in rev-vdW-DF2, r²SCAN+rVV10 and optB88-vdW. Any metal from the precursor by itself grows at this compound face's rates, though it would soon cover the face, so such growth may be false. The precursor's carbon has no sink in the model's main runs, so any that stays shuts the face, and limits the growth by assumption. A lack of deposition by the precursor alone, or a window's upper end, is therefore no sign that it's stable. In the other limit, if its carbon can also become graphite with no barrier, which may be too easy, the precursor alone first goes on depositing at 375 °C in rev-vdW-DF2. Only bare C atoms and chains become graphite, so any other fragments can jam the face, and delay that by over 100 K.", "rev-vdW-DF2": 323.0, "r²SCAN+rVV10": 323.0, "optB88-vdW": 323.0}, {"member": "NiSi(111)", "note": "None up to 923 K in RPBE. Perhaps lower in rev-vdW-DF2, r²SCAN+rVV10 and optB88-vdW. The precursor's carbon has no sink in the model's main runs, so any that stays shuts the face, and limits the growth by assumption. A lack of deposition by the precursor alone, or a window's upper end, is therefore no sign that it's stable. In the other limit, if its carbon can also become graphite with no barrier, which may be too easy, the precursor alone first goes on depositing at 525 °C in rev-vdW-DF2. Only bare C atoms and chains become graphite, so any other fragments can jam the face, and delay that by over 100 K.", "rev-vdW-DF2": 323.0, "r²SCAN+rVV10": 323.0, "optB88-vdW": 323.0}, {"member": "NiSi₂(111)", "note": "None up to 923 K in RPBE. Perhaps lower in rev-vdW-DF2 and optB88-vdW. With shared crowding, 473 K. Any metal from the precursor by itself grows at this compound face's rates, though it would soon cover the face, so such growth may be false. The precursor's carbon has no sink in the model's main runs, so any that stays shuts the face, and limits the growth by assumption. A lack of deposition by the precursor alone, or a window's upper end, is therefore no sign that it's stable. In the other limit, if its carbon can also become graphite with no barrier, which may be too easy, the precursor alone first goes on depositing at 625 °C in rev-vdW-DF2. Only bare C atoms and chains become graphite, so any other fragments can jam the face, and delay that by over 100 K. Near or below the simulated amounts of CH3*, DFT's layers rebuild the face or react, so their saturation is unsure, and a real face may go on reacting.", "rev-vdW-DF2": 323.0, "r²SCAN+rVV10": 348.0, "optB88-vdW": 323.0}, {"member": "δ-Ni₂Si(100)", "note": "None up to 923 K in RPBE. Perhaps lower in rev-vdW-DF2, r²SCAN+rVV10 and optB88-vdW. With shared crowding, 373 K. The precursor's carbon has no sink in the model's main runs, so any that stays shuts the face, and limits the growth by assumption. A lack of deposition by the precursor alone, or a window's upper end, is therefore no sign that it's stable. In the other limit, if its carbon can also become graphite with no barrier, which may be too easy, the precursor alone first goes on depositing at 450 °C in rev-vdW-DF2. Only bare C atoms and chains become graphite, so any other fragments can jam the face, and delay that by over 100 K.", "rev-vdW-DF2": 323.0, "r²SCAN+rVV10": 323.0, "optB88-vdW": 323.0}], "agreement": {"margin": 25.0, "all methods": {"on_each_member's_sign": {"agree": 4, "disagree": 0}, "on_each_pair's_order": {"agree": 0, "disagree": 0, "too_close_to_tell": 6}}, "r²SCAN+rVV10 against rev-vdW-DF2": {"on_each_member's_sign": {"agree": 4, "disagree": 0}, "on_each_pair's_order": {"agree": 0, "disagree": 0, "too_close_to_tell": 6}, "mean_difference": 6.25, "mean_absolute_difference_as_percent_of_the_mean_size": 1.9, "mean_absolute_difference_in_changes_between_members_as_percent_of_their_mean_size": null}, "optB88-vdW against rev-vdW-DF2": {"on_each_member's_sign": {"agree": 4, "disagree": 0}, "on_each_pair's_order": {"agree": 0, "disagree": 0, "too_close_to_tell": 6}, "mean_difference": 0.0, "mean_absolute_difference_as_percent_of_the_mean_size": 0.0, "mean_absolute_difference_in_changes_between_members_as_percent_of_their_mean_size": null}}}, {"quantity": "the lowest temperature at which the precursor by itself goes on depositing if its carbon can also become graphite with no barrier, in K", "methods_and_checks": ["Our own mean-field simulations of thermal ALD on one face of the film, every 25 °C from 50 to 650 °C, with rate constants from plane-wave DFT: rev-vdW-DF2's structures and vibrations, and each functional's single points. Doses are 10 Pa of the precursor for 2 s and 100 Pa of each co-reactant for 10 s. optB88-vdW is close kin to rev-vdW-DF2, and RPBE has no dispersion, which can give a molecule a false barrier to landing. The model has only the film's own surface and buries free carbon only where a quantity says so, so it can miss the decomposition that ends a real window. It assumes that by-products never return, so that an uphill cycle can run, that a dose of Si or B limits itself, and that just one layer of a compound film can react in a cycle, and mixes freely. It also assumes that H and a co-reactant's own species don't crowd the precursor's, though in DFT's layers they do. Many windows rest on that, so a note gives rev-vdW-DF2's value with shared crowding where it differs. Each cycle has its own list of steps, whose choice can change a carbon-bearing precursor's growth hundreds of times, and decide whether there is any. A full layer can jam, since a step's products need their whole size in it, which can give a false lack of growth. Growth can be very sensitive to those sizes: making one residue 7% smaller cut one cycle's a hundredfold, and giving fragments that differ only in H their own sizes, in place of one, moved some onsets by over 200 K, in several functionals alike. Growth counts as the film's where it's near its composition, the precursor doesn't go on depositing with its residues, and no one foreign solid stays favoured, with over one atom a nm² of its foreign elements on the face, through all the doses (in unlimited growth, the precursor's) of the last cycle, or of most of the last ones where they swing. One usually is after some dose, so a real film may be impure. Growth doesn't count as self-limited where a longer dose of the precursor, or of a co-reactant with Al or Zn, was found to raise the deposit steeply, to several layers. All four functionals put every checked deposition from a halide, a carbonyl or RuO4 too far uphill, by about half of its enthalpy's mean size, so a lack of growth, or etching, may be false even where they agree. This model missed our pass mark against published processes (70% of each outcome right, and temperatures within 50 K, better than guessing their median and 75% in order). So did an earlier version, whose cases guided its changes. It ran at its own doses, on flat faces, and is fitted to no case, but wasn't built blind to any. Growth counted, self-limited or not, at any temperature that the paper tried, unless one foreign solid stayed favoured. The figures are rev-vdW-DF2's. Its new cases are too few for a pass. Of 6 processes that grew the metal, it grew it in 3, but all of those are just old cases with one more dose. In 6 that grew an oxide or a nitride, it grew no metal, but nothing else either. For 7 precursors, its temperatures of decomposition were a mean 219 K from the published ones (42% of the absolute temperature; +162 K with its sign), or 120 K (23%; +40 K) if their carbon can become graphite, against 85 K for guessing their median. Many of the published ones are only upper bounds, and one is disputed. On the old cases, which are no test of the changes, it grew the metal in 19 of the 24 that did (RPBE in 4, and rev-vdW-DF2 in 2 if every adsorbate crowds every other), and wrongly in 3 of the 11 that didn't. It was off by 78 K (16%; +58 K) in 18 lowest reported temperatures of growth, against 47 K for guessing, and by 267 K (50%; +255 K) in 8 of decomposition, or 126 K (24%; +37 K) with graphite, against 86 K. Temperatures outside 50 to 650 °C count as those ends, and without graphite 9 of the 15 precursors didn't decompose below 650 °C. Most of the processes that grew the metal burn the ligands of Ru, Rh or Ir, and none confirms the model's growth from a chloride, or of a silicide or an aluminide. The model also missed our pass mark on published processes for Co, Cu, Ni, Pt, W and four nitrides, with no silicide or aluminide among them. They were listed beforehand, but the model was then changed after runs on closely related cycles, and a few weren't calculated. In rev-vdW-DF2 it grew the metal in 13 of 15 that did (7 if every adsorbate crowds every other, and 4 in RPBE), though two of those were only a Cu precursor's own decomposition. The count stayed at 13 until more of nitrogen's steps were added, which made it 14, but that came after these results had been seen, so the gain is no test. It grew the metal in just 2 of 12 more that had been set aside as poorer tests. It grew a conducting nitride in 2 of 10 that did, and only from 450 °C. Of 28 that gave an oxide, another nitride or nothing, it wrongly grew the conductor in 11 (4 with that crowding), and nothing in 14. With O₂ or O₃ as the only co-reactant, all 12 processes of Co, Cu, Ni and W really gave oxides, but it gave the metal in 7. It was off by a mean 122 K (23% of the absolute temperature; +89 K with its sign) in 11 lowest reported temperatures of growth, most of all on the nitrides, against 79 K for guessing their median. In 11 temperatures of decomposition, many only bounds and none on Cu or Ni, it was off by 264 K (51%; +264 K), or 135 K (26%; +84 K) with graphite, against 66 K. Those figures count as 650 °C the 2 that didn't grow below that, and the 7 that didn't decompose (1 with graphite)."], "members": [{"member": "NiSi(010)", "note": "No temperature can be given in RPBE. With shared crowding, 673 K. Any metal from the precursor by itself grows at this compound face's rates, though it would soon cover the face, so such growth may be false. The precursor's carbon has no sink in the model's main runs, so any that stays shuts the face, and limits the growth by assumption. A lack of deposition by the precursor alone, or a window's upper end, is therefore no sign that it's stable. In the other limit, if its carbon can also become graphite with no barrier, which may be too easy, the precursor alone first goes on depositing at 375 °C in rev-vdW-DF2. Only bare C atoms and chains become graphite, so any other fragments can jam the face, and delay that by over 100 K.", "rev-vdW-DF2": 648.0, "r²SCAN+rVV10": 673.0, "optB88-vdW": 673.0}, {"member": "NiSi(111)", "note": "No temperature can be given in RPBE. With shared crowding, 823 K. The precursor's carbon has no sink in the model's main runs, so any that stays shuts the face, and limits the growth by assumption. A lack of deposition by the precursor alone, or a window's upper end, is therefore no sign that it's stable. In the other limit, if its carbon can also become graphite with no barrier, which may be too easy, the precursor alone first goes on depositing at 525 °C in rev-vdW-DF2. Only bare C atoms and chains become graphite, so any other fragments can jam the face, and delay that by over 100 K.", "rev-vdW-DF2": 798.0, "r²SCAN+rVV10": 773.0, "optB88-vdW": 773.0}, {"member": "NiSi₂(111)", "note": "No temperature can be given in r²SCAN+rVV10 and RPBE. With shared crowding, none. Any metal from the precursor by itself grows at this compound face's rates, though it would soon cover the face, so such growth may be false. The precursor's carbon has no sink in the model's main runs, so any that stays shuts the face, and limits the growth by assumption. A lack of deposition by the precursor alone, or a window's upper end, is therefore no sign that it's stable. In the other limit, if its carbon can also become graphite with no barrier, which may be too easy, the precursor alone first goes on depositing at 625 °C in rev-vdW-DF2. Only bare C atoms and chains become graphite, so any other fragments can jam the face, and delay that by over 100 K. Near or below the simulated amounts of CH3*, DFT's layers rebuild the face or react, so their saturation is unsure, and a real face may go on reacting.", "rev-vdW-DF2": 898.0, "optB88-vdW": 898.0}, {"member": "δ-Ni₂Si(100)", "note": "No temperature can be given in RPBE. With shared crowding, 748 K. The precursor's carbon has no sink in the model's main runs, so any that stays shuts the face, and limits the growth by assumption. A lack of deposition by the precursor alone, or a window's upper end, is therefore no sign that it's stable. In the other limit, if its carbon can also become graphite with no barrier, which may be too easy, the precursor alone first goes on depositing at 450 °C in rev-vdW-DF2. Only bare C atoms and chains become graphite, so any other fragments can jam the face, and delay that by over 100 K.", "rev-vdW-DF2": 723.0, "r²SCAN+rVV10": 748.0, "optB88-vdW": 723.0}], "agreement": {"margin": 25.0, "all methods": {"on_each_member's_sign": {"agree": 4, "disagree": 0}, "on_each_pair's_order": {"agree": 5, "disagree": 0, "too_close_to_tell": 1}}, "optB88-vdW against rev-vdW-DF2": {"on_each_member's_sign": {"agree": 4, "disagree": 0}, "on_each_pair's_order": {"agree": 6, "disagree": 0}, "mean_difference": 0.0, "mean_absolute_difference_as_percent_of_the_mean_size": 1.6, "mean_absolute_difference_in_changes_between_members_as_percent_of_their_mean_size": 18.2}, "r²SCAN+rVV10 against rev-vdW-DF2": {"on_each_member's_sign": {"agree": 3, "disagree": 0}, "on_each_pair's_order": {"agree": 2, "disagree": 0, "too_close_to_tell": 1}, "mean_difference": 8.33, "mean_absolute_difference_as_percent_of_the_mean_size": 3.5, "mean_absolute_difference_in_changes_between_members_as_percent_of_their_mean_size": 33.3}}}, {"quantity": "the width of the film's window of self-limited growth up to 400 °C, in K (25 for each temperature in it)", "methods_and_checks": ["Our own mean-field simulations of thermal ALD on one face of the film, every 25 °C from 50 to 650 °C, with rate constants from plane-wave DFT: rev-vdW-DF2's structures and vibrations, and each functional's single points. Doses are 10 Pa of the precursor for 2 s and 100 Pa of each co-reactant for 10 s. optB88-vdW is close kin to rev-vdW-DF2, and RPBE has no dispersion, which can give a molecule a false barrier to landing. The model has only the film's own surface and buries free carbon only where a quantity says so, so it can miss the decomposition that ends a real window. It assumes that by-products never return, so that an uphill cycle can run, that a dose of Si or B limits itself, and that just one layer of a compound film can react in a cycle, and mixes freely. It also assumes that H and a co-reactant's own species don't crowd the precursor's, though in DFT's layers they do. Many windows rest on that, so a note gives rev-vdW-DF2's value with shared crowding where it differs. Each cycle has its own list of steps, whose choice can change a carbon-bearing precursor's growth hundreds of times, and decide whether there is any. A full layer can jam, since a step's products need their whole size in it, which can give a false lack of growth. Growth can be very sensitive to those sizes: making one residue 7% smaller cut one cycle's a hundredfold, and giving fragments that differ only in H their own sizes, in place of one, moved some onsets by over 200 K, in several functionals alike. Growth counts as the film's where it's near its composition, the precursor doesn't go on depositing with its residues, and no one foreign solid stays favoured, with over one atom a nm² of its foreign elements on the face, through all the doses (in unlimited growth, the precursor's) of the last cycle, or of most of the last ones where they swing. One usually is after some dose, so a real film may be impure. Growth doesn't count as self-limited where a longer dose of the precursor, or of a co-reactant with Al or Zn, was found to raise the deposit steeply, to several layers. All four functionals put every checked deposition from a halide, a carbonyl or RuO4 too far uphill, by about half of its enthalpy's mean size, so a lack of growth, or etching, may be false even where they agree. This model missed our pass mark against published processes (70% of each outcome right, and temperatures within 50 K, better than guessing their median and 75% in order). So did an earlier version, whose cases guided its changes. It ran at its own doses, on flat faces, and is fitted to no case, but wasn't built blind to any. Growth counted, self-limited or not, at any temperature that the paper tried, unless one foreign solid stayed favoured. The figures are rev-vdW-DF2's. Its new cases are too few for a pass. Of 6 processes that grew the metal, it grew it in 3, but all of those are just old cases with one more dose. In 6 that grew an oxide or a nitride, it grew no metal, but nothing else either. For 7 precursors, its temperatures of decomposition were a mean 219 K from the published ones (42% of the absolute temperature; +162 K with its sign), or 120 K (23%; +40 K) if their carbon can become graphite, against 85 K for guessing their median. Many of the published ones are only upper bounds, and one is disputed. On the old cases, which are no test of the changes, it grew the metal in 19 of the 24 that did (RPBE in 4, and rev-vdW-DF2 in 2 if every adsorbate crowds every other), and wrongly in 3 of the 11 that didn't. It was off by 78 K (16%; +58 K) in 18 lowest reported temperatures of growth, against 47 K for guessing, and by 267 K (50%; +255 K) in 8 of decomposition, or 126 K (24%; +37 K) with graphite, against 86 K. Temperatures outside 50 to 650 °C count as those ends, and without graphite 9 of the 15 precursors didn't decompose below 650 °C. Most of the processes that grew the metal burn the ligands of Ru, Rh or Ir, and none confirms the model's growth from a chloride, or of a silicide or an aluminide. The model also missed our pass mark on published processes for Co, Cu, Ni, Pt, W and four nitrides, with no silicide or aluminide among them. They were listed beforehand, but the model was then changed after runs on closely related cycles, and a few weren't calculated. In rev-vdW-DF2 it grew the metal in 13 of 15 that did (7 if every adsorbate crowds every other, and 4 in RPBE), though two of those were only a Cu precursor's own decomposition. The count stayed at 13 until more of nitrogen's steps were added, which made it 14, but that came after these results had been seen, so the gain is no test. It grew the metal in just 2 of 12 more that had been set aside as poorer tests. It grew a conducting nitride in 2 of 10 that did, and only from 450 °C. Of 28 that gave an oxide, another nitride or nothing, it wrongly grew the conductor in 11 (4 with that crowding), and nothing in 14. With O₂ or O₃ as the only co-reactant, all 12 processes of Co, Cu, Ni and W really gave oxides, but it gave the metal in 7. It was off by a mean 122 K (23% of the absolute temperature; +89 K with its sign) in 11 lowest reported temperatures of growth, most of all on the nitrides, against 79 K for guessing their median. In 11 temperatures of decomposition, many only bounds and none on Cu or Ni, it was off by 264 K (51%; +264 K), or 135 K (26%; +84 K) with graphite, against 66 K. Those figures count as 650 °C the 2 that didn't grow below that, and the 7 that didn't decompose (1 with graphite)."], "members": [{"member": "NiSi(010)", "note": "Any metal from the precursor by itself grows at this compound face's rates, though it would soon cover the face, so such growth may be false. The precursor's carbon has no sink in the model's main runs, so any that stays shuts the face, and limits the growth by assumption. A lack of deposition by the precursor alone, or a window's upper end, is therefore no sign that it's stable. In the other limit, if its carbon can also become graphite with no barrier, which may be too easy, the precursor alone first goes on depositing at 375 °C in rev-vdW-DF2. Only bare C atoms and chains become graphite, so any other fragments can jam the face, and delay that by over 100 K. Growth counts as self-limited at 600 to 650 °C in rev-vdW-DF2; 475 and 625 to 650 °C in optB88-vdW, though it's unlimited at a lower temperature. Only thresholds tell the two apart, so it may still rise in step with the dose.", "rev-vdW-DF2": 0.0, "r²SCAN+rVV10": 0.0, "optB88-vdW": 0.0, "RPBE": 0.0}, {"member": "NiSi(111)", "note": "The precursor's carbon has no sink in the model's main runs, so any that stays shuts the face, and limits the growth by assumption. A lack of deposition by the precursor alone, or a window's upper end, is therefore no sign that it's stable. In the other limit, if its carbon can also become graphite with no barrier, which may be too easy, the precursor alone first goes on depositing at 525 °C in rev-vdW-DF2. Only bare C atoms and chains become graphite, so any other fragments can jam the face, and delay that by over 100 K.", "rev-vdW-DF2": 0.0, "r²SCAN+rVV10": 0.0, "optB88-vdW": 0.0, "RPBE": 0.0}, {"member": "NiSi₂(111)", "note": "Any metal from the precursor by itself grows at this compound face's rates, though it would soon cover the face, so such growth may be false. The precursor's carbon has no sink in the model's main runs, so any that stays shuts the face, and limits the growth by assumption. A lack of deposition by the precursor alone, or a window's upper end, is therefore no sign that it's stable. In the other limit, if its carbon can also become graphite with no barrier, which may be too easy, the precursor alone first goes on depositing at 625 °C in rev-vdW-DF2. Only bare C atoms and chains become graphite, so any other fragments can jam the face, and delay that by over 100 K. In rev-vdW-DF2 at 400 °C a dose converts or removes nearly all of the main solid in the one layer within reach, so with a deeper reach it might go on. Near or below the simulated amounts of CH3*, DFT's layers rebuild the face or react, so their saturation is unsure, and a real face may go on reacting.", "rev-vdW-DF2": 0.0, "r²SCAN+rVV10": 0.0, "optB88-vdW": 0.0, "RPBE": 0.0}, {"member": "δ-Ni₂Si(100)", "note": "The precursor's carbon has no sink in the model's main runs, so any that stays shuts the face, and limits the growth by assumption. A lack of deposition by the precursor alone, or a window's upper end, is therefore no sign that it's stable. In the other limit, if its carbon can also become graphite with no barrier, which may be too easy, the precursor alone first goes on depositing at 450 °C in rev-vdW-DF2. Only bare C atoms and chains become graphite, so any other fragments can jam the face, and delay that by over 100 K. Near or below the simulated amounts of Si*, DFT's layers rebuild the face or react, so their saturation is unsure, and a real face may go on reacting.", "rev-vdW-DF2": 0.0, "r²SCAN+rVV10": 0.0, "optB88-vdW": 0.0, "RPBE": 0.0}], "agreement": {"margin": 25.0, "all methods but RPBE": {"on_each_member's_sign": {"agree": 0, "disagree": 0, "too_close_to_tell": 4}, "on_each_pair's_order": {"agree": 0, "disagree": 0, "too_close_to_tell": 6}}, "all methods": {"on_each_member's_sign": {"agree": 0, "disagree": 0, "too_close_to_tell": 4}, "on_each_pair's_order": {"agree": 0, "disagree": 0, "too_close_to_tell": 6}}, "r²SCAN+rVV10 against rev-vdW-DF2": {"on_each_member's_sign": {"agree": 0, "disagree": 0, "too_close_to_tell": 4}, "on_each_pair's_order": {"agree": 0, "disagree": 0, "too_close_to_tell": 6}, "mean_difference": 0.0, "mean_absolute_difference_as_percent_of_the_mean_size": null, "mean_absolute_difference_in_changes_between_members_as_percent_of_their_mean_size": null}, "optB88-vdW against rev-vdW-DF2": {"on_each_member's_sign": {"agree": 0, "disagree": 0, "too_close_to_tell": 4}, "on_each_pair's_order": {"agree": 0, "disagree": 0, "too_close_to_tell": 6}, "mean_difference": 0.0, "mean_absolute_difference_as_percent_of_the_mean_size": null, "mean_absolute_difference_in_changes_between_members_as_percent_of_their_mean_size": null}, "RPBE against rev-vdW-DF2": {"on_each_member's_sign": {"agree": 0, "disagree": 0, "too_close_to_tell": 4}, "on_each_pair's_order": {"agree": 0, "disagree": 0, "too_close_to_tell": 6}, "mean_difference": 0.0, "mean_absolute_difference_as_percent_of_the_mean_size": null, "mean_absolute_difference_in_changes_between_members_as_percent_of_their_mean_size": null}}}]}